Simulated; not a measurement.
{"series": "Reactions with CH3CH2OH in the gas: protolysis, by its H–CH3CH2O, at a precursor's CH3", "what_changes": "the precursor, which may be a fragment of one or the product of its earlier exchanges, and may never have been made", "about": "These values are gathered from the members' own records, and the series may have further members that aren't given here. A pair of members is compared in the methods that have both. The methods disagree on it if two put it in opposite orders, each by more than any stated margin, and it's otherwise too close to tell if one is within that margin. Signs are counted likewise. A percentage is null where the mean size is within the margin. Agreement between methods doesn't show that they're right.", "quantities": [{"quantity": "the reaction's enthalpy at 298 K, in kJ/mol", "methods_and_checks": ["Single points in def2-TZVPD in PySCF, on ωB97X-D3(BJ) structures (or in a few cases ωB97X-V's) that the learned potential OrbMol-v2 proposed, with harmonic thermal terms. Each is one reaction of free molecules in the gas, which was listed by rule, and the pair may react faster in another way. Against measurements on small molecules, ωB97M-V missed three of our five marks. Its reaction enthalpies are off by 7 kJ/mol on average (8%) in 27 cases with no transition metal, which passed, and by 20 (24%) in 14 with one, which missed. Its 16 rates of abstraction are off threefold on average, which passed. Its 12 other rates are off twentyfold, and their changes between like cases by 106%, which missed. The worst are its only two of transition metals: Ti(NMe2)4 with NH3 is ten million times too slow, for no known reason, and Fe(CO)4 with H2, which changes spin, 20,000 times too fast. Its 20 activation energies are off by 7 kJ/mol (42%), which missed. In that order CCSD(T), which lacks that Ti case, is off by 6%, 16%, elevenfold, eightfold and 21%. Four more cases have no calculated rate. Nearly all the rates are of silanes and germanes, and none is of Mo, W, Ru, Rh or Ir, nor of an exchange between centres, a silylation, an addition to an oxo or a transfer of O."], "members": [{"member": "Al(CH3)2Cl + CH3CH2OH → Al(CH3CH2O)(CH3)Cl + CH4", "note": "Its own record has doubts.", "ωB97M-V": -140.1, "PW6B95-D3(BJ)": -142.4, "PBE0-D3(BJ)": -134.5, "r²SCAN-D4": -144.5}, {"member": "Al(CH3)3 + CH3CH2OH → Al(CH3CH2O)(CH3)2 + CH4", "note": "Its own record has doubts.", "ωB97M-V": -146.2, "PW6B95-D3(BJ)": -148.4, "PBE0-D3(BJ)": -140.6, "r²SCAN-D4": -150.5}, {"member": "Al(CH3CH(CH3)O)(CH3)2 + CH3CH2OH → Al(CH3CH(CH3)O)(CH3CH2O)(CH3) + CH4", "note": "Its own record has doubts.", "ωB97M-V": -140.1, "PW6B95-D3(BJ)": -143.6, "PBE0-D3(BJ)": -134.7, "r²SCAN-D4": -143.7}, {"member": "AlH(CH3)2 + CH3CH2OH → AlH(CH3CH2O)(CH3) + CH4", "note": "Its own record has doubts.", "ωB97M-V": -145.4, "PW6B95-D3(BJ)": -147.9, "PBE0-D3(BJ)": -139.9, "r²SCAN-D4": -149.8}, {"member": "B(CH3)3 + CH3CH2OH → B(CH3)2(OCH2CH3) + CH4", "ωB97M-V": -143.2, "PW6B95-D3(BJ)": -147.0, "PBE0-D3(BJ)": -137.9, "r²SCAN-D4": -144.9}, {"member": "Ga(CH3)3 + CH3CH2OH → Ga(CH3CH2O)(CH3)2 + CH4", "ωB97M-V": -89.1, "PW6B95-D3(BJ)": -92.4, "PBE0-D3(BJ)": -85.6, "r²SCAN-D4": -96.4}, {"member": "In(CH3)3 + CH3CH2OH → In(CH3CH2O)(CH3)2 + CH4", "ωB97M-V": -70.7, "PW6B95-D3(BJ)": -75.0, "PBE0-D3(BJ)": -68.4, "r²SCAN-D4": -80.6}, {"member": "Pt(CH3)2(CO)2 + CH3CH2OH → Pt(CH3CH2O)(CH3)(CO)2 + CH4", "ωB97M-V": -12.8, "PW6B95-D3(BJ)": -20.1, "PBE0-D3(BJ)": -13.0, "r²SCAN-D4": -28.7}, {"member": "Pt(CH3)2(cod) + CH3CH2OH → Pt(CH3CH2O)(CH3)(cod) + CH4 (cod is 1,5-cyclooctadiene, C8H12)", "ωB97M-V": -27.5, "PW6B95-D3(BJ)": -33.7, "PBE0-D3(BJ)": -27.7, "r²SCAN-D4": -41.8}, {"member": "Pt(CH3)3Cp + CH3CH2OH → Pt(CH3CH2O)(CH3)2Cp + CH4 (Cp is cyclopentadienyl, C5H5)", "ωB97M-V": 24.0, "PW6B95-D3(BJ)": 18.8, "PBE0-D3(BJ)": 25.4, "r²SCAN-D4": 9.4}, {"member": "Pt(MeCp)(CH3)3 + CH3CH2OH → Pt(CH3CH2O)(MeCp)(CH3)2 + CH4 (MeCp is methylcyclopentadienyl, C6H7)", "ωB97M-V": 21.7, "PW6B95-D3(BJ)": 15.8, "PBE0-D3(BJ)": 22.8, "r²SCAN-D4": 6.3}, {"member": "Ru(CH3)Cp(CO)2 + CH3CH2OH → Ru(CH3CH2O)Cp(CO)2 + CH4 (Cp is cyclopentadienyl, C5H5)", "note": "Its own record has doubts.", "ωB97M-V": 4.0, "PW6B95-D3(BJ)": -0.1, "PBE0-D3(BJ)": 7.9, "r²SCAN-D4": -9.2}, {"member": "Si(CH3)3(N(CH3)2) + CH3CH2OH → Si(CH3)2(N(CH3)2)(OCH2CH3) + CH4", "ωB97M-V": -121.5, "PW6B95-D3(BJ)": -122.7, "PBE0-D3(BJ)": -113.9, "r²SCAN-D4": -123.4}, {"member": "Si(CH3)4 + CH3CH2OH → Si(CH3)3(OCH2CH3) + CH4", "ωB97M-V": -109.7, "PW6B95-D3(BJ)": -110.8, "PBE0-D3(BJ)": -102.3, "r²SCAN-D4": -111.9}, {"member": "SiCl(CH3)3 + CH3CH2OH → SiCl(CH3)2(OCH2CH3) + CH4", "ωB97M-V": -112.5, "PW6B95-D3(BJ)": -113.9, "PBE0-D3(BJ)": -105.1, "r²SCAN-D4": -114.9}, {"member": "SiH(CH3)3 + CH3CH2OH → SiH(CH3)2(OCH2CH3) + CH4", "ωB97M-V": -106.9, "PW6B95-D3(BJ)": -107.9, "PBE0-D3(BJ)": -99.6, "r²SCAN-D4": -109.0}, {"member": "Sn(CH3)4 + CH3CH2OH → Sn(CH3CH2O)(CH3)3 + CH4", "ωB97M-V": -55.0, "PW6B95-D3(BJ)": -58.1, "PBE0-D3(BJ)": -50.6, "r²SCAN-D4": -61.2}, {"member": "Ta(CH3)3Cl2 + CH3CH2OH → Ta(CH3CH2O)(CH3)2Cl2 + CH4", "ωB97M-V": -176.5, "PW6B95-D3(BJ)": -181.3, "PBE0-D3(BJ)": -173.6, "r²SCAN-D4": -183.2}], "agreement": {"margin": 4.0, "all methods": {"on_each_member's_sign": {"agree": 17, "disagree": 1}, "on_each_pair's_order": {"agree": 144, "disagree": 0, "too_close_to_tell": 9}}, "PW6B95-D3(BJ) against ωB97M-V": {"on_each_member's_sign": {"agree": 17, "disagree": 0, "too_close_to_tell": 1}, "on_each_pair's_order": {"agree": 144, "disagree": 0, "too_close_to_tell": 9}, "mean_difference": -3.51, "mean_absolute_difference_as_percent_of_the_mean_size": 3.8, "mean_absolute_difference_in_changes_between_members_as_percent_of_their_mean_size": 3.0}, "PBE0-D3(BJ) against ωB97M-V": {"on_each_member's_sign": {"agree": 17, "disagree": 0, "too_close_to_tell": 1}, "on_each_pair's_order": {"agree": 144, "disagree": 0, "too_close_to_tell": 9}, "mean_difference": 4.23, "mean_absolute_difference_as_percent_of_the_mean_size": 4.7, "mean_absolute_difference_in_changes_between_members_as_percent_of_their_mean_size": 4.1}, "r²SCAN-D4 against ωB97M-V": {"on_each_member's_sign": {"agree": 17, "disagree": 0, "too_close_to_tell": 1}, "on_each_pair's_order": {"agree": 144, "disagree": 0, "too_close_to_tell": 9}, "mean_difference": -7.25, "mean_absolute_difference_as_percent_of_the_mean_size": 7.9, "mean_absolute_difference_in_changes_between_members_as_percent_of_their_mean_size": 8.0}}}, {"quantity": "the enthalpy of the fastest path's highest saddle over the free reactants at 298 K, in kJ/mol", "methods_and_checks": ["Single points in def2-TZVPD in PySCF, on ωB97X-D3(BJ) structures (or in a few cases ωB97X-V's) that the learned potential OrbMol-v2 proposed, with harmonic thermal terms. Each is one reaction of free molecules in the gas, which was listed by rule, and the pair may react faster in another way. Against measurements on small molecules, ωB97M-V missed three of our five marks. Its reaction enthalpies are off by 7 kJ/mol on average (8%) in 27 cases with no transition metal, which passed, and by 20 (24%) in 14 with one, which missed. Its 16 rates of abstraction are off threefold on average, which passed. Its 12 other rates are off twentyfold, and their changes between like cases by 106%, which missed. The worst are its only two of transition metals: Ti(NMe2)4 with NH3 is ten million times too slow, for no known reason, and Fe(CO)4 with H2, which changes spin, 20,000 times too fast. Its 20 activation energies are off by 7 kJ/mol (42%), which missed. In that order CCSD(T), which lacks that Ti case, is off by 6%, 16%, elevenfold, eightfold and 21%. Four more cases have no calculated rate. Nearly all the rates are of silanes and germanes, and none is of Mo, W, Ru, Rh or Ir, nor of an exchange between centres, a silylation, an addition to an oxo or a transfer of O."], "members": [{"member": "Al(CH3)2Cl + CH3CH2OH → Al(CH3CH2O)(CH3)Cl + CH4", "note": "Its own record has doubts.", "ωB97M-V": -25.4, "PW6B95-D3(BJ)": -25.1, "PBE0-D3(BJ)": -33.8, "r²SCAN-D4": -43.9}, {"member": "Al(CH3)3 + CH3CH2OH → Al(CH3CH2O)(CH3)2 + CH4", "note": "Its own record has doubts.", "ωB97M-V": -23.2, "PW6B95-D3(BJ)": -22.5, "PBE0-D3(BJ)": -31.1, "r²SCAN-D4": -41.5}, {"member": "Al(CH3CH(CH3)O)(CH3)2 + CH3CH2OH → Al(CH3CH(CH3)O)(CH3CH2O)(CH3) + CH4", "note": "Its own record has doubts.", "ωB97M-V": -17.9, "PW6B95-D3(BJ)": -18.2, "PBE0-D3(BJ)": -25.5, "r²SCAN-D4": -35.5}, {"member": "AlH(CH3)2 + CH3CH2OH → AlH(CH3CH2O)(CH3) + CH4", "note": "Its own record has doubts.", "ωB97M-V": -23.1, "PW6B95-D3(BJ)": -22.8, "PBE0-D3(BJ)": -31.8, "r²SCAN-D4": -42.4}, {"member": "B(CH3)3 + CH3CH2OH → B(CH3)2(OCH2CH3) + CH4", "ωB97M-V": 76.9, "PW6B95-D3(BJ)": 77.4, "PBE0-D3(BJ)": 67.7, "r²SCAN-D4": 62.7}, {"member": "Ga(CH3)3 + CH3CH2OH → Ga(CH3CH2O)(CH3)2 + CH4", "ωB97M-V": 30.2, "PW6B95-D3(BJ)": 32.1, "PBE0-D3(BJ)": 22.9, "r²SCAN-D4": 10.4}, {"member": "In(CH3)3 + CH3CH2OH → In(CH3CH2O)(CH3)2 + CH4", "ωB97M-V": 30.0, "PW6B95-D3(BJ)": 32.0, "PBE0-D3(BJ)": 23.6, "r²SCAN-D4": 9.7}, {"member": "Pt(CH3)2(CO)2 + CH3CH2OH → Pt(CH3CH2O)(CH3)(CO)2 + CH4", "ωB97M-V": 162.3, "PW6B95-D3(BJ)": 160.5, "PBE0-D3(BJ)": 151.4, "r²SCAN-D4": 132.1}, {"member": "Pt(CH3)2(cod) + CH3CH2OH → Pt(CH3CH2O)(CH3)(cod) + CH4 (cod is 1,5-cyclooctadiene, C8H12)", "ωB97M-V": 120.3, "PW6B95-D3(BJ)": 120.8, "PBE0-D3(BJ)": 112.7, "r²SCAN-D4": 102.1}, {"member": "Pt(CH3)3Cp + CH3CH2OH → Pt(CH3CH2O)(CH3)2Cp + CH4 (Cp is cyclopentadienyl, C5H5)", "ωB97M-V": 180.7, "PW6B95-D3(BJ)": 183.3, "PBE0-D3(BJ)": 166.4, "r²SCAN-D4": 146.0}, {"member": "Pt(MeCp)(CH3)3 + CH3CH2OH → Pt(CH3CH2O)(MeCp)(CH3)2 + CH4 (MeCp is methylcyclopentadienyl, C6H7)", "ωB97M-V": 177.1, "PW6B95-D3(BJ)": 175.7, "PBE0-D3(BJ)": 162.1, "r²SCAN-D4": 140.6}, {"member": "Ru(CH3)Cp(CO)2 + CH3CH2OH → Ru(CH3CH2O)Cp(CO)2 + CH4 (Cp is cyclopentadienyl, C5H5)", "note": "Its own record has doubts.", "ωB97M-V": 147.2, "PW6B95-D3(BJ)": 153.9, "PBE0-D3(BJ)": 138.4, "r²SCAN-D4": 138.5}, {"member": "Si(CH3)3(N(CH3)2) + CH3CH2OH → Si(CH3)2(N(CH3)2)(OCH2CH3) + CH4", "ωB97M-V": 171.4, "PW6B95-D3(BJ)": 173.0, "PBE0-D3(BJ)": 169.2, "r²SCAN-D4": 160.9}, {"member": "Si(CH3)4 + CH3CH2OH → Si(CH3)3(OCH2CH3) + CH4", "ωB97M-V": 184.5, "PW6B95-D3(BJ)": 187.6, "PBE0-D3(BJ)": 181.6, "r²SCAN-D4": 174.7}, {"member": "SiCl(CH3)3 + CH3CH2OH → SiCl(CH3)2(OCH2CH3) + CH4", "ωB97M-V": 152.8, "PW6B95-D3(BJ)": 153.8, "PBE0-D3(BJ)": 149.3, "r²SCAN-D4": 143.9}, {"member": "SiH(CH3)3 + CH3CH2OH → SiH(CH3)2(OCH2CH3) + CH4", "ωB97M-V": 170.3, "PW6B95-D3(BJ)": 171.8, "PBE0-D3(BJ)": 165.0, "r²SCAN-D4": 159.5}, {"member": "Sn(CH3)4 + CH3CH2OH → Sn(CH3CH2O)(CH3)3 + CH4", "ωB97M-V": 130.5, "PW6B95-D3(BJ)": 131.4, "PBE0-D3(BJ)": 123.7, "r²SCAN-D4": 109.8}, {"member": "Ta(CH3)3Cl2 + CH3CH2OH → Ta(CH3CH2O)(CH3)2Cl2 + CH4", "ωB97M-V": 24.6, "PW6B95-D3(BJ)": 26.7, "PBE0-D3(BJ)": 23.5, "r²SCAN-D4": 17.8}], "agreement": {"margin": 4.0, "all methods": {"on_each_member's_sign": {"agree": 18, "disagree": 0}, "on_each_pair's_order": {"agree": 134, "disagree": 8, "too_close_to_tell": 11}}, "PW6B95-D3(BJ) against ωB97M-V": {"on_each_member's_sign": {"agree": 18, "disagree": 0}, "on_each_pair's_order": {"agree": 143, "disagree": 0, "too_close_to_tell": 10}, "mean_difference": 1.23, "mean_absolute_difference_as_percent_of_the_mean_size": 1.6, "mean_absolute_difference_in_changes_between_members_as_percent_of_their_mean_size": 2.1}, "PBE0-D3(BJ) against ωB97M-V": {"on_each_member's_sign": {"agree": 18, "disagree": 0}, "on_each_pair's_order": {"agree": 139, "disagree": 1, "too_close_to_tell": 13}, "mean_difference": -7.44, "mean_absolute_difference_as_percent_of_the_mean_size": 7.2, "mean_absolute_difference_in_changes_between_members_as_percent_of_their_mean_size": 4.5}, "r²SCAN-D4 against ωB97M-V": {"on_each_member's_sign": {"agree": 18, "disagree": 0}, "on_each_pair's_order": {"agree": 135, "disagree": 8, "too_close_to_tell": 10}, "mean_difference": -18.0, "mean_absolute_difference_as_percent_of_the_mean_size": 17.5, "mean_absolute_difference_in_changes_between_members_as_percent_of_their_mean_size": 10.2}}}]}